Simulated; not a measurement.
{"formula": "YScAu", "space_group": "Pnma", "property": "Bader charges", "method": {"name": "r²SCAN, with Bader's analysis of the density", "program": "our DFT code", "known_error": "In our tests on over 100 crystals, our DFT code's and VASP's mean charges of an element differed by 0.01 e in the median, and by about 0.3 e at most, in perchlorates, where our DFT code's match a calculation with all the electrons."}, "notes": ["A Bader charge is not an oxidation state: in a salt it's usually smaller, and in an alloy it also counts how the atoms share the space.", "Our own script averages the atoms' charges, and gives any maximum of the density on a bond between two like atoms of a non-metal or metalloid to those atoms.", "Electrons between the atoms, as in an electride, count as an atom's unless the density has a maximum there.", "The values leave out spin–orbit coupling."], "caution": "The crystal's structure or ground state is in some doubt; see the notes after the results.", "structure": {"cell": {"a": 7.055, "b": 4.773, "c": 8.472}, "sites": [["Y", "4c", 0.0209, 0.25, 0.1785], ["Sc", "4c", 0.142, 0.25, 0.5767], ["Au", "4c", 0.258, 0.25, 0.8967]], "relaxed_in": "r²SCAN", "starting_structure": "a guess, made by putting other elements into another crystal's structure, and relaxing or resizing it with learned potentials"}, "values": {"mean_charges_e": {"Y": 1.57, "Sc": 1.44, "Au": -3.01}, "mean_basin_volumes_Å3": {"Y": 17.7, "Sc": 13.0, "Au": 40.5}}, "ground_state": {"method": "r²SCAN", "program": "our DFT code", "energy_above_hull_meV_per_atom": 0, "magnetic_order": "none"}, "notes_on_the_results": {"notes": ["The remaining notes are on the crystal's structure and ground state.", "Learned potentials relaxed some other structures of this formula and put them higher, and DFT didn't calculate them, so one may still be lower."]}, "run_times": {"this_property": ["Our DFT code, r²SCAN single point with Bader charges (12 atoms, 320 k-points): 14 s on 16 vCPUs (AMD EPYC)."]}}